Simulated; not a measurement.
{"series": "added HX (1.8 per nm², or 1 for each (1×1) cell of the unreconstructed face), on bare monoclinic WO₃(001)", "what_changes": "the halogen X", "about": "These values are gathered from the members' own records, and the series may have further members that aren't given here. A pair of members is compared in the methods that have both. The methods disagree on it if two put it in opposite orders, each by more than any stated margin, and it's otherwise too close to tell if one is within that margin. Signs are counted likewise. A percentage is null where the mean size is within the margin. Agreement between methods doesn't show that they're right.", "quantities": [{"quantity": "the mean energy of HX(g) → HX(surface, split or whole), in eV", "methods_and_checks": ["r²SCAN+rVV10, on the lowest structures that a search on learned potentials and DFT's relaxations found. A mean or a change counts from the starting surface. RPBE, rev-vdW-DF2 and HSE06 are single points on the r²SCAN+rVV10 structures and lattice, and of those only rev-vdW-DF2 has dispersion. The cell keeps the untreated lattice, so a modified layer can be strained. Energies have no zero-point, thermal or spin–orbit terms, and none is a barrier. These values haven't been checked against measurements."], "members": [{"member": "F", "note": "The added atoms lie on the surface, and break none of its back bonds. Still whole: 0 of the 2 HF. Formed, and still on the surface: 1 H₂O (1 bonded to an atom of the surface).", "r²SCAN+rVV10": -1.08, "RPBE": -0.2, "rev-vdW-DF2": -0.87, "HSE06": -0.62}, {"member": "Cl", "note": "The added atoms lie on the surface, and break none of its back bonds. Still whole: 0 of the 2 HCl. Formed, and still on the surface: 1 H₂O (1 bonded to an atom of the surface).", "r²SCAN+rVV10": -0.92, "RPBE": 0.04, "rev-vdW-DF2": -0.75, "HSE06": -0.44}, {"member": "Br", "note": "The added atoms lie on the surface, and break none of its back bonds. Still whole: 0 of the 2 HBr. Formed, and still on the surface: 1 H₂O (1 bonded to an atom of the surface).", "r²SCAN+rVV10": -0.98, "RPBE": 0.02, "rev-vdW-DF2": -0.8, "HSE06": -0.47}], "agreement": {"margin": 0.03, "all methods": {"on_each_member's_sign": {"agree": 1, "disagree": 1, "too_close_to_tell": 1}, "on_each_pair's_order": {"agree": 2, "disagree": 0, "too_close_to_tell": 1}}, "RPBE against r²SCAN+rVV10": {"on_each_member's_sign": {"agree": 1, "disagree": 1, "too_close_to_tell": 1}, "on_each_pair's_order": {"agree": 2, "disagree": 0, "too_close_to_tell": 1}, "mean_difference": 0.947, "mean_absolute_difference_as_percent_of_the_mean_size": 95.3, "mean_absolute_difference_in_changes_between_members_as_percent_of_their_mean_size": 75.0}, "rev-vdW-DF2 against r²SCAN+rVV10": {"on_each_member's_sign": {"agree": 3, "disagree": 0}, "on_each_pair's_order": {"agree": 3, "disagree": 0}, "mean_difference": 0.187, "mean_absolute_difference_as_percent_of_the_mean_size": 18.8, "mean_absolute_difference_in_changes_between_members_as_percent_of_their_mean_size": 25.0}, "HSE06 against r²SCAN+rVV10": {"on_each_member's_sign": {"agree": 3, "disagree": 0}, "on_each_pair's_order": {"agree": 2, "disagree": 0, "too_close_to_tell": 1}, "mean_difference": 0.483, "mean_absolute_difference_as_percent_of_the_mean_size": 48.7, "mean_absolute_difference_in_changes_between_members_as_percent_of_their_mean_size": 31.2}}}, {"quantity": "the rise of the vacuum level over the slab's inside, in eV", "methods_and_checks": ["r²SCAN+rVV10, on the lowest structures that a search on learned potentials and DFT's relaxations found. A mean or a change counts from the starting surface. RPBE, rev-vdW-DF2 and HSE06 are single points on the r²SCAN+rVV10 structures and lattice, and of those only rev-vdW-DF2 has dispersion. The cell keeps the untreated lattice, so a modified layer can be strained. Energies have no zero-point, thermal or spin–orbit terms, and none is a barrier. These values haven't been checked against measurements."], "members": [{"member": "F", "r²SCAN+rVV10": 0.1, "RPBE": 0.1, "rev-vdW-DF2": 0.09, "HSE06": 0.12}, {"member": "Cl", "r²SCAN+rVV10": 0.04, "RPBE": 0.05, "rev-vdW-DF2": 0.01, "HSE06": 0.04}, {"member": "Br", "r²SCAN+rVV10": -0.01, "RPBE": -0.02, "rev-vdW-DF2": -0.09, "HSE06": -0.01}], "agreement": {"margin": 0.03, "all methods": {"on_each_member's_sign": {"agree": 1, "disagree": 0, "too_close_to_tell": 2}, "on_each_pair's_order": {"agree": 3, "disagree": 0}}, "RPBE against r²SCAN+rVV10": {"on_each_member's_sign": {"agree": 2, "disagree": 0, "too_close_to_tell": 1}, "on_each_pair's_order": {"agree": 3, "disagree": 0}, "mean_difference": 0.0, "mean_absolute_difference_as_percent_of_the_mean_size": 13.3, "mean_absolute_difference_in_changes_between_members_as_percent_of_their_mean_size": 18.2}, "rev-vdW-DF2 against r²SCAN+rVV10": {"on_each_member's_sign": {"agree": 1, "disagree": 0, "too_close_to_tell": 2}, "on_each_pair's_order": {"agree": 3, "disagree": 0}, "mean_difference": -0.04, "mean_absolute_difference_as_percent_of_the_mean_size": 80.0, "mean_absolute_difference_in_changes_between_members_as_percent_of_their_mean_size": 63.6}, "HSE06 against r²SCAN+rVV10": {"on_each_member's_sign": {"agree": 2, "disagree": 0, "too_close_to_tell": 1}, "on_each_pair's_order": {"agree": 3, "disagree": 0}, "mean_difference": 0.00667, "mean_absolute_difference_as_percent_of_the_mean_size": 13.3, "mean_absolute_difference_in_changes_between_members_as_percent_of_their_mean_size": 18.2}}}, {"quantity": "the energy to take off WO₂X₂(g), in eV", "methods_and_checks": ["r²SCAN+rVV10. Each value is one local removal from the lowest structure that a search found, with ligands from within 5 Å. What stays behind was only relaxed, so a value is an upper bound, and can jump by several eV between members with the atom that was within reach and how well its hole heals. All the methods share those structures, so their agreement doesn't make such a jump a trend in etching. None has been checked against a measurement. RPBE, rev-vdW-DF2 and HSE06 are single points on the r²SCAN+rVV10 structures and lattice, and of those only rev-vdW-DF2 has dispersion. The cell keeps the untreated lattice, so a modified layer can be strained. Energies have no zero-point, thermal or spin–orbit terms, and none is a barrier."], "members": [{"member": "F", "note": "Bonds cut: 5 W–O and 1 W–F. It had 3 of its 4 ligands, and took 1 from other atoms.", "r²SCAN+rVV10": 4.78, "RPBE": 1.66, "rev-vdW-DF2": 4.05, "HSE06": 3.31}, {"member": "Cl", "note": "Bonds cut: 5 W–O and 1 W–Cl. It had 3 of its 4 ligands, and took 1 from other atoms.", "r²SCAN+rVV10": 4.45, "RPBE": 1.21, "rev-vdW-DF2": 3.8, "HSE06": 2.85}, {"member": "Br", "note": "Bonds cut: 5 W–O and 1 W–Br. It had 3 of its 4 ligands, and took 1 from other atoms.", "r²SCAN+rVV10": 4.48, "RPBE": 1.17, "rev-vdW-DF2": 3.84, "HSE06": 2.81}], "agreement": {"margin": 0.03, "all methods": {"on_each_member's_sign": {"agree": 3, "disagree": 0}, "on_each_pair's_order": {"agree": 2, "disagree": 1}}, "RPBE against r²SCAN+rVV10": {"on_each_member's_sign": {"agree": 3, "disagree": 0}, "on_each_pair's_order": {"agree": 2, "disagree": 0, "too_close_to_tell": 1}, "mean_difference": -3.22, "mean_absolute_difference_as_percent_of_the_mean_size": 70.5, "mean_absolute_difference_in_changes_between_members_as_percent_of_their_mean_size": 57.6}, "rev-vdW-DF2 against r²SCAN+rVV10": {"on_each_member's_sign": {"agree": 3, "disagree": 0}, "on_each_pair's_order": {"agree": 2, "disagree": 0, "too_close_to_tell": 1}, "mean_difference": -0.673, "mean_absolute_difference_as_percent_of_the_mean_size": 14.7, "mean_absolute_difference_in_changes_between_members_as_percent_of_their_mean_size": 27.3}, "HSE06 against r²SCAN+rVV10": {"on_each_member's_sign": {"agree": 3, "disagree": 0}, "on_each_pair's_order": {"agree": 2, "disagree": 0, "too_close_to_tell": 1}, "mean_difference": -1.58, "mean_absolute_difference_as_percent_of_the_mean_size": 34.6, "mean_absolute_difference_in_changes_between_members_as_percent_of_their_mean_size": 60.6}}}, {"quantity": "the energy to take off H₂O(g), in eV", "methods_and_checks": ["r²SCAN+rVV10. Each value is one local removal from the lowest structure that a search found, with ligands from within 5 Å. What stays behind was only relaxed, so a value is an upper bound, and can jump by several eV between members with the atom that was within reach and how well its hole heals. All the methods share those structures, so their agreement doesn't make such a jump a trend in etching. None has been checked against a measurement. RPBE, rev-vdW-DF2 and HSE06 are single points on the r²SCAN+rVV10 structures and lattice, and of those only rev-vdW-DF2 has dispersion. The cell keeps the untreated lattice, so a modified layer can be strained. Energies have no zero-point, thermal or spin–orbit terms, and none is a barrier."], "members": [{"member": "F", "note": "Bonds cut: 1 W–O. It had 2 of its 2 ligands already. With the rest in its lowest known form it would be 1.20 eV in r²SCAN+rVV10.", "r²SCAN+rVV10": 1.4, "RPBE": 0.51, "rev-vdW-DF2": 1.22, "HSE06": 0.98}, {"member": "Cl", "note": "Bonds cut: 1 W–O. It had 2 of its 2 ligands already.", "r²SCAN+rVV10": 1.42, "RPBE": 0.51, "rev-vdW-DF2": 1.23, "HSE06": 0.99}, {"member": "Br", "note": "Bonds cut: 1 W–O. It had 2 of its 2 ligands already.", "r²SCAN+rVV10": 1.42, "RPBE": 0.5, "rev-vdW-DF2": 1.23, "HSE06": 0.99}], "agreement": {"margin": 0.03, "all methods": {"on_each_member's_sign": {"agree": 3, "disagree": 0}, "on_each_pair's_order": {"agree": 0, "disagree": 0, "too_close_to_tell": 3}}, "RPBE against r²SCAN+rVV10": {"on_each_member's_sign": {"agree": 3, "disagree": 0}, "on_each_pair's_order": {"agree": 0, "disagree": 0, "too_close_to_tell": 3}, "mean_difference": -0.907, "mean_absolute_difference_as_percent_of_the_mean_size": 64.2, "mean_absolute_difference_in_changes_between_members_as_percent_of_their_mean_size": null}, "rev-vdW-DF2 against r²SCAN+rVV10": {"on_each_member's_sign": {"agree": 3, "disagree": 0}, "on_each_pair's_order": {"agree": 0, "disagree": 0, "too_close_to_tell": 3}, "mean_difference": -0.187, "mean_absolute_difference_as_percent_of_the_mean_size": 13.2, "mean_absolute_difference_in_changes_between_members_as_percent_of_their_mean_size": null}, "HSE06 against r²SCAN+rVV10": {"on_each_member's_sign": {"agree": 3, "disagree": 0}, "on_each_pair's_order": {"agree": 0, "disagree": 0, "too_close_to_tell": 3}, "mean_difference": -0.427, "mean_absolute_difference_as_percent_of_the_mean_size": 30.2, "mean_absolute_difference_in_changes_between_members_as_percent_of_their_mean_size": null}}}]}